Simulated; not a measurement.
{"formula": "Ba3Si2P4", "space_group": "C2/c", "property": "Seebeck coefficient against doping and temperature", "of": {"carriers": "electrons"}, "method": {"name": "Boltzmann equation at a constant relaxation time, on HSE06's bands with spin–orbit coupling, as our own script fitted them to its levels and r²SCAN's", "program": "The DFT code and BoltzTraP2 26.3.1", "known_error": "In our tests on 16 doped crystals with gaps under 1 eV in r²SCAN, it missed 66 measured coefficients by 20 μV/K in the median, and nine in ten by under 70. Our checks add no k-points between the lines that a note describes, so a value can occasionally be off by several times what they show, above all where many bands cross near an edge, as in a supercell."}, "notes": ["Each mass is that of one parabolic band with as many electrons and the same conductivity or Seebeck coefficient.", "The values without an axis are for grains of all orientations side by side. In so low a symmetry the axes are the conductivity's principal ones, which are found anew at each doping and temperature.", "While one sign of carrier conducts, the coefficient depends on how the relaxation time changes with energy, and not on its length. The second set of values has scattering in proportion to the density of states, which in doped crystals missed measurements by more, nearly always falling short, and sometimes had the wrong sign.", "Doping only moves the Fermi level in the static crystal's bands, which is crude at 10²¹ per cm³. Phonon drag and polarons are left out, and whether the crystal can be so doped or so heated isn't calculated."], "caution": "The crystal's structure or ground state is in some doubt; see the notes after the results.", "structure": {"cell": {"a": 9.399, "b": 16.993, "c": 7.53, "beta": 122.49}, "sites": [["Ba", "4e", 0, 0.0559, 0.25], ["Ba", "4e", 0, 0.5641, 0.25], ["Ba", "4e", 0, 0.8068, 0.25], ["Si", "8f", 0.1507, 0.3173, 0.3456], ["P", "8f", 0.2392, 0.4239, 0.256], ["P", "8f", 0.2452, 0.1982, 0.2998]], "relaxed_in": "r²SCAN+rVV10", "starting_structure": "a guess, made by putting other elements into another crystal's structure, and relaxing or resizing it with learned potentials"}, "values": {"net_doping_per_cm3": [1e+18, 1e+19, 1e+20, 1e+21], "seebeck_coefficient_microvolt_per_K": {"300 K": [-424, -233, -85, -37], "600 K": [-532, -337, -168, -65], "900 K": [-606, -411, -229, -89]}, "seebeck_coefficient_with_scattering_by_density_of_states_microvolt_per_K": {"300 K": [-377, -188, -41, -13], "600 K": [-460, -265, -86, -24], "900 K": [-515, -319, -133, -36]}, "seebeck_coefficient_by_axis_microvolt_per_K": {"best conducting": {"300 K": [-425, -233, -83, -27], "600 K": [-527, -332, -160, -74], "900 K": [-594, -399, -215, -97]}, "second": {"300 K": [-424, -232, -82, -43], "600 K": [-528, -333, -165, -50], "900 K": [-603, -409, -229, -73]}, "third": {"300 K": [-426, -235, -107, -47], "600 K": [-581, -388, -230, -80], "900 K": [-668, -476, -287, -104]}}, "conductivity_over_relaxation_time_1e18_per_ohm_m_s": {"300 K": [0.065, 0.65, 6.2, 47], "600 K": [0.062, 0.61, 5.9, 44], "900 K": [0.056, 0.56, 5.3, 41]}, "conductivity_over_relaxation_time_by_axis_1e18_per_ohm_m_s": {"best conducting": {"300 K": [0.099, 0.99, 9.6, 59], "600 K": [0.093, 0.93, 8.7, 56], "900 K": [0.082, 0.81, 7.6, 52]}, "second": {"300 K": [0.082, 0.82, 7.8, 58], "600 K": [0.077, 0.76, 7.2, 54], "900 K": [0.069, 0.68, 6.5, 50]}, "third": {"300 K": [0.013, 0.13, 1.3, 23], "600 K": [0.015, 0.15, 1.7, 22], "900 K": [0.018, 0.18, 1.9, 21]}}, "undoped_seebeck_coefficient_microvolt_per_K": {"600 K": -596, "900 K": -461}, "undoped_seebeck_coefficient_with_scattering_by_density_of_states_microvolt_per_K": {"600 K": -990, "900 K": -671}, "undoped_seebeck_coefficient_by_axis_microvolt_per_K": {"best conducting": {"600 K": -844, "900 K": -613}, "second": {"600 K": -494, "900 K": -395}, "third": {"600 K": -29, "900 K": -186}}, "undoped_conductivity_over_relaxation_time_1e18_per_ohm_m_s": {"600 K": 4.3e-05, "900 K": 0.0043}, "undoped_conductivity_over_relaxation_time_by_axis_1e18_per_ohm_m_s": {"best conducting": {"600 K": 5.7e-05, "900 K": 0.0056}, "second": {"600 K": 5.6e-05, "900 K": 0.0055}, "third": {"600 K": 1.5e-05, "900 K": 0.0018}}, "undoped_carriers_of_each_sign_per_cm3": {"600 K": 530000000000000.0, "900 K": 6e+16}, "fermi_level_above_the_conduction_band_bottom_eV": {"300 K": [-0.06, 0.01, 0.13, 0.37], "600 K": [-0.18, -0.06, 0.1, 0.36], "900 K": [-0.33, -0.15, 0.05, 0.34]}, "conductivity_mass_in_electron_masses": {"300 K": [0.43, 0.44, 0.45, 0.6], "600 K": [0.46, 0.46, 0.48, 0.64], "900 K": [0.5, 0.51, 0.53, 0.69]}, "seebeck_mass_in_electron_masses": {"300 K": [0.59, 0.59, 0.64, 1.2], "600 K": [0.67, 0.68, 0.78, 1.1], "900 K": [0.81, 0.82, 0.88, 1.0]}, "highest_power_factor_over_relaxation_time_1e10_W_per_m_K2_s": {"300 K": 8.1, "600 K": 24, "900 K": 39}, "doping_at_that_power_factor_per_cm3": {"300 K": 5e+20, "600 K": 5e+20, "900 K": 5e+20}, "seebeck_coefficient_at_that_power_factor_microvolt_per_K": {"300 K": -54, "600 K": -98, "900 K": -134}, "with_a_coefficient_of_at_least_100_microvolt_per_K": {"highest_power_factor_over_relaxation_time_1e10_W_per_m_K2_s": {"300 K": 4.5, "600 K": 24}, "doping_at_that_power_factor_per_cm3": {"300 K": 5e+19, "600 K": 5e+20}, "seebeck_coefficient_at_that_power_factor_microvolt_per_K": {"300 K": -118, "600 K": -101}}, "gap_of_these_bands_eV": 1.24}, "ground_state": {"method": "r²SCAN+rVV10", "program": "dft", "energy_above_hull_meV_per_atom": 5, "magnetic_order": "none"}, "notes_on_the_results": {"notes": ["The bands are r²SCAN's, corrected by a fit to HSE06's own levels at 35 k-points. Near the edges the fit misses a point that is left out of it by about 3 meV, on average.", "The bands have a gap of 1.24 eV.", "Within 0.3 eV of their bottom, the conduction bands have minima at Γ (one valley), at a point near k = (0.1, 1, −0.52) (2 valleys, 0.19 eV higher) and at the zone-boundary point k = (0, 1, 0.5) (one valley, 0.21 eV higher). Here k is in the reciprocal axes of the conventional cell. Valleys with a barrier of under 15 meV between them count as one. Where two bands cross, the interpolation can make the crossing look like a valley.", "The sums count the calculated bands' states within 1.2 eV of the band edges, with BoltzTraP2's limit on the Fermi function's argument (fd._FD_XMAX) set to 60. For the second set, our script finds the mean squared velocity at each energy in bins of 0.005 meV, on up to eight randomly shifted k-meshes.", "BoltzTraP2 interpolated the bands from 652 k-points that symmetry leaves distinct, and misses further points near the edges by about 2 meV. The crystal's lattice planes lie up to 8.5 Å apart, so each k-point near a band edge was put on a line of 16 across the zone, at right angles to those planes. As a check, the sums were repeated with lines of half as many, and with a Fourier series that is smoother from one line to the next, each time with other random shifts. That changes the given tables of Seebeck coefficients and conductivities by 2% or less, with a coefficient's size taken as at least 86 μV/K and at most 500.", "The undoped values hang on the gap, and the coefficient above all on the assumption that electrons and holes have the same relaxation time. At 600 and 900 K they hold only for a perfect crystal, since a real one's defects can outnumber so few carriers. At 300 K so few carriers cross the gap that they aren't given.", "The highest power factor is sought among the dopings of 10¹⁷ to 10²¹ per cm³ that give the coefficient the carriers' own sign, and leave the Fermi level within 0.5 eV of the gap. At 300 and 600 K its coefficient is under 100 μV/K in size, so the carriers' own conduction of heat would leave a poor thermoelectric.", "The remaining notes are on the crystal's structure and ground state.", "At its size, the gap in r²SCAN+rVV10 is typically 20 to 40% too narrow, by our tests, and can be under half the real one."]}, "run_times": {"this_property": ["r²SCAN single point (18 atoms, 3×3×3 k-mesh): 13 s on 4 vCPUs (AMD EPYC).", "r²SCAN single point (18 atoms, 80 k-points): 10 s on 16 vCPUs (AMD EPYC).", "r²SCAN single point with band energies, 3 runs (18 atoms, 48 k-points): from 12 s (bands at 25 k-points) to 16 s (bands at 98 k-points) on 16 vCPUs (AMD EPYC), summing to 41 s.", "r²SCAN+SOC single point with band energies, 5 runs (18 atoms, 36 k-points): from 17 s (bands at 5 k-points) to 90 s (bands at 99 k-points) on 16 vCPUs (AMD EPYC), summing to 4.8 min.", "Gaussian-process model of a hybrid's correction to the bands, 3 runs: 2 s each on 4 vCPUs (AMD EPYC), summing to 6 s.", "HSE06+SOC single point with band energies, 2 runs (18 atoms, 9 k-points, light settings): 2.9 min (bands at 18 k-points) and 2.9 min (bands at 12 k-points) on 16 vCPUs (AMD EPYC).", "r²SCAN+SOC single point with band energies, 4 runs (18 atoms, 36 k-points, bands at 103 k-points): 3.5 to 5.5 min each on 16 vCPUs (Intel Xeon), summing to 19 min.", "BoltzTraP2, band interpolation and Boltzmann transport, 3 runs (18 atoms, 13 bands): from 8 s (508 irreducible k-points) to 13 s (652 irreducible k-points) on 4 vCPUs (AMD EPYC), summing to 32 s.", "BoltzTraP2, band interpolation and search for valleys (18 atoms, 13 bands, 246 irreducible k-points): 3 s on 4 vCPUs (AMD EPYC).", "Together these used 8.2 vCPU-hours."]}}